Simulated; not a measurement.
{"reaction": "MoBr4 + Si2H6 → Mo(SiH3)Br3 + SiH3Br", "what": "Silylation in the gas: Br on Mo changes places with SiH3 on the Si of Si2H6.", "about": "One reaction of two uncharged molecules in the gas. The first is a precursor for atomic layer or chemical vapour deposition, a fragment of one or the product of its earlier exchanges, and the other a co-reactant, etchant, by-product or radical that it may meet. Such reactions run where doses overlap, and are only analogues of those on a surface. The reaction was listed by rule, so the same pair may react faster in another way, and its molecules may never have been made. Each is taken as a monomer, though some, such as BH3 and many of Al's, dimerise. Formulas show which atoms are joined, and no multiple bonds.", "method": {"program": "PySCF 2.15.1, in Gaussian basis sets with density fitting. Elements beyond Kr have scalar-relativistic core potentials, and lighter ones no relativity.", "search": "The learned potential OrbMol-v2 searched each molecule's shapes, conformers and spins. It sought the path from random guesses with the bonds half made, and by drawing the free molecules together, and followed each saddle down on both sides. Isomers of one complex are taken to interconvert freely.", "structures": "The lowest few forms of each molecule and the lowest path's saddles were relaxed in ωB97X-D3(BJ), in def2-TZVP with def2-SVP on C and H. So were that path's intermediates, and the reactants' complex and the deepest one where the potential binds them by over 34 kJ/mol, in one whole spin. That functional also gave the harmonic vibrations (by finite differences), the dipoles, the Mayer bond orders and the Hirshfeld charges, whose free atoms are spherical, spin-restricted Hartree–Fock ones. A structure that is marked as repeated is ωB97X-V's instead, as are its vibrations.", "energies": "Single points on those structures in def2-TZVPD, with no counterpoise correction. ωB97M-V is the main method, and each molecule has the spin that is lowest in it. Open shells are unrestricted, and so is a singlet saddle, pair's complex or molecule with a partly filled d shell, where ωB97X-D3(BJ) finds that lower. Those states were tested for stability only in that functional, from which the others start. The d⁰ molecules of Cr, Ru and Os were tested too, unless a doubt says otherwise, but are taken as open shells only where all four functionals prefer that by 8 kJ/mol or more, since exact exchange favours it. Other singlet molecules are restricted and untested. r²SCAN has no exact exchange, and usually puts barriers too low. Spin–orbit coupling is left out, but for the levels of free O, OH and halogen atoms, which are from separate first-order PBE0 runs in our DFT code.", "CCSD(T)": "On restricted Hartree–Fock orbitals with a frozen core, in def2-TZVPP, plus MP2's change on going to def2-QZVPP. It isn't extrapolated to a complete basis. Transition metals' outer s and p shells, and the d shells of Ga to Br and In to I, are correlated in these valence bases with no counterpoise correction, which overbinds their saddles and complexes (by up to 26 kJ/mol, or 39%, in a few tests in MP2).", "thermal_terms": "Ideal gases at 1 bar, of rigid rotors with unscaled harmonic vibrations, each in one conformer. The entropy of modes under about 100 cm⁻¹ is damped by Grimme's formula. All the methods share these terms."}, "known_errors": ["Against measurements on small molecules, ωB97M-V missed three of our five marks. Its reaction enthalpies are off by 7 kJ/mol on average (8%) in 27 cases with no transition metal, which passed, and by 20 (24%) in 14 with one, which missed. Its 16 rates of abstraction are off threefold on average, which passed. Its 12 other rates are off twentyfold, and their changes between like cases by 106%, which missed. The worst are its only two of transition metals: Ti(NMe2)4 with NH3 is ten million times too slow, for no known reason, and Fe(CO)4 with H2, which changes spin, 20,000 times too fast. Its 20 activation energies are off by 7 kJ/mol (42%), which missed. In that order CCSD(T), which lacks that Ti case, is off by 6%, 16%, elevenfold, eightfold and 21%. Four more cases have no calculated rate. Nearly all the rates are of silanes and germanes, and none is of Mo, W, Ru, Rh or Ir, nor of an exchange between centres, a silylation, an addition to an oxo or a transfer of O.", "In 47 random cases with a rate, most of them small, a separate search from other random starts gave one over ten times higher in 1 (2%), by 300,000 times, and over ten times lower in 2.", "DFT refines only the potential's lowest saddle for a stage, unless that fails. "], "molecules": {"MoBr4": {"spin": "triplet", "other_spins_over_it_kJ_mol": {"singlet, as one determinant that mixes spins (⟨S²⟩ is 1.00 in ωB97M-V), so the pure spin's gap can be twice this": {"ωB97M-V": 33.7, "PW6B95-D3(BJ)": 31.6, "PBE0-D3(BJ)": 34.6, "r²SCAN-D4": 41.5}}, "reacting_bonds": ["Mo–Br 2.36 Å, order 1.17"], "charges_e": ["Mo +0.49"], "dipole_D": 0.0, "symmetry_number": 12}, "Si2H6": {"spin": "singlet", "reacting_bonds": ["Si–Si 2.33 Å, order 0.95"], "charges_e": ["Si +0.20"], "dipole_D": 0.0, "symmetry_number": 6}, "Mo(SiH3)Br3": {"spin": "triplet", "other_spins_over_it_kJ_mol": {"singlet, as one determinant that mixes spins (⟨S²⟩ is 1.00 in ωB97M-V), so the pure spin's gap can be twice this": {"ωB97M-V": 38.2, "PW6B95-D3(BJ)": 32.8, "PBE0-D3(BJ)": 35.3, "r²SCAN-D4": 38.1}}, "reacting_bonds": ["Mo–Si 2.46 Å, order 1.04"], "charges_e": ["Mo +0.41"], "dipole_D": 0.41, "symmetry_number": 3}, "SiH3Br": {"spin": "singlet", "reacting_bonds": ["Si–Br 2.21 Å, order 1.13"], "charges_e": ["Si +0.31"], "dipole_D": 1.37, "symmetry_number": 3}}, "reaction_enthalpy_at_298_K_kJ_mol": {"ωB97M-V": -4.7, "PW6B95-D3(BJ)": 9.8, "PBE0-D3(BJ)": 10.1, "r²SCAN-D4": 16.8, "CCSD(T)": 0.5, "range": "21.5 kJ/mol, 257% of their mean size", "signs": "differ"}, "of_which_zero_point_kJ_mol": 2.6, "reaction_entropy_at_298_K_J_mol_K": 13.7, "ωB97M-V_reaction_free_energy_at_1_bar_kJ_mol": {"100 °C": -9.8, "200 °C": -11.3, "300 °C": -12.8, "400 °C": -14.2}, "paths": [{"whole_spin": "triplet", "tries": 216, "path": "The lowest found, which DFT didn't confirm whole, so it has no rate. A lower one may exist.", "stages": [{"repeated": "So it was repeated in ωB97X-V, which gave any structure and vibrations here.", "no_saddle_in_DFT": "The potential has one between the reactants' complex and the products' complex. DFT converged one from it, but its descents didn't reach those minima.", "electronic_energy_of_the_potentials_saddle_over_the_free_reactants_kJ_mol": {"ωB97M-V": 88.0, "PW6B95-D3(BJ)": 69.5, "PBE0-D3(BJ)": 76.5, "r²SCAN-D4": 90.0, "range": "20.5 kJ/mol, 25% of their mean size", "signs": "agree"}}], "lowest_complexes_found": [{"what": "the products' complex", "enthalpy_over_the_free_reactants_at_298_K_kJ_mol": {"ωB97M-V": -26.5, "PW6B95-D3(BJ)": -12.6, "PBE0-D3(BJ)": -12.1, "r²SCAN-D4": 3.6, "range": "30.1 kJ/mol, 220% of their mean size", "signs": "differ"}, "entropy_at_298_K_J_mol_K": -132.0, "parting": ["Mo–Br 2.94 Å, order 0.25", "Si–Si 6.11 Å, order 0.00"], "forming": ["Mo–Si 2.47 Å, order 0.99", "Si–Br 2.24 Å, order 1.01"], "charge_on_the_first_reactants_atoms_e": 0.0, "spin_on_them": 1.95}, {"what": "the reactants' complex", "enthalpy_over_the_free_reactants_at_298_K_kJ_mol": {"ωB97M-V": -11.0, "PW6B95-D3(BJ)": -16.7, "PBE0-D3(BJ)": -15.3, "r²SCAN-D4": -2.9, "range": "13.8 kJ/mol, 120% of their mean size", "signs": "agree"}, "entropy_at_298_K_J_mol_K": -141.8, "parting": ["Mo–Br 2.39 Å, order 1.10", "Si–Si 2.33 Å, order 0.92"], "forming": ["Mo–Si 3.17 Å, order 0.19", "Si–Br 3.50 Å, order 0.03"], "other_bonds_between_the_two": ["Mo–H 1.96 Å, order 0.25"], "charge_on_the_first_reactants_atoms_e": -0.01, "spin_on_them": 1.97}]}], "run_times": ["search over shapes, conformers and spins, with the learned potential OrbMol-v2, 4 runs (5 to 8 atoms): 15 to 20 s each on 4 vCPUs (AMD EPYC, Intel Xeon).", "ωB97X-D3(BJ) relaxations and vibrations, and single points in four functionals, in PySCF, 2 runs (5 to 8 atoms): 5,862 to 6,673 s each on 16 vCPUs (AMD EPYC, Intel Xeon).", "ωB97X-D3(BJ) relaxations and vibrations, and single points in four functionals, in PySCF, 2 runs (5 to 8 atoms): 60 s each on 4 vCPUs (AMD EPYC).", "search for a reaction's path, with the learned potential OrbMol-v2, 2 runs (13 atoms): 402 to 508 s each on 16 vCPUs (AMD EPYC).", "ωB97X-D3(BJ) saddle search and vibrations, and single points in four functionals, in PySCF (13 atoms): 5,825 s on 16 vCPUs (Intel Xeon).", "ωB97X-V saddle search and vibrations, and single points in four functionals, in PySCF (13 atoms): 19,727 s on 32 vCPUs (Intel Xeon).", "ωB97X-D3(BJ) relaxation of a complex, its vibrations, and single points in four functionals, in PySCF, 2 runs (13 atoms): 3,643 to 4,014 s each on 16 vCPUs (AMD EPYC).", "CCSD(T) in a triple-zeta basis, and MP2 in that and a quadruple-zeta one, in PySCF, 2 runs (5 to 8 atoms): 3,244 to 6,132 s each on 32 vCPUs (AMD EPYC, Intel Xeon).", "CCSD(T) in a triple-zeta basis, and MP2 in that and a quadruple-zeta one, in PySCF, 2 runs (5 to 8 atoms): 31 to 59 s each on 4 vCPUs (AMD EPYC)."]}